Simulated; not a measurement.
{"property": "cleavage", "host": "PbS", "host_structure": "rock-salt", "plane": "(1 1 1)", "series": ["The cleavage of rock-salt PbS", "The cleavage of rock-salt crystals on (1 1 1)"], "definition": "The work of separation is the energy to part the crystal at a cut, per unit area, and so is the sum of the two new faces' energies. The rigid one moves the two sides apart with no atom relaxed, and the traction is its slope with the opening. The cut is the one with the lowest relaxed work that was found in the plane's own cell, and the lowest work also counts any wider cell that was searched. Griffith's toughness is the stress intensity at which a sharp mode-I crack on this plane releases the lowest work, by anisotropic elasticity in plane strain. It is given as a range over the directions of the crack's front. It leaves out lattice trapping and plastic flow, so a ductile metal's real toughness is far higher. The z axis is the plane's normal, so a slab's upper face is (1 1 1).", "method": "r²SCAN in VASP 6.6.1 (a patched build), on 10 atoms that are 17.3 Å thick, in a cell of 4.23 × 4.23 Å at 60°, with about 12.5 Å of vacuum once they're apart. The learned potential PET-MAD ranked 1 cut of the plane's own cell, and searched the lowest for other forms, in 58 relaxations from shakes and bursts of heat. It searched 1 doubled cell and the 2×2 one likewise, for reconstructions and stepped cuts, in 2742 more. r²SCAN then relaxed the starts that are listed, and every value and structure here is DFT's. No atom was added or removed, and a reconstruction of a longer period would be missed. Proposed forms in which a layer peels off were left out, since in a metastable crystal they begin another phase. So were clean faces on which the search's heat or hard shakes had put an atom on another element's site, or sunk one metal below another, which takes diffusion. The slab's middle, with 2 of its atoms, was held as in the crystal. The rest was relaxed on 36 k-points, and the energy is on 75 k-points, with Gaussian smearing of 0.1 eV and, where its faces differ, a dipole correction. A relaxation had that only if the slab has a gap and its two vacuum levels differ by over 1 eV. The closed cell has the same points in the plane, and its cut was opened by lengthening its third vector, with fewer points along that as it opens. All values are from plane waves to 600 eV and the PAW datasets Pb_d_GW and S_h (but Pb_d in HSE06). Stresses were corrected for the basis's Pulay stress. Moments, parallel on each face, were tried on the atoms that lose bonds, in the rigid cut and in any low slab with a gap under 0.6 eV. A magnetic state is given if it's over 4 meV lower, so where moments are just setting in, a traction can be too high by a few per cent of the peak. PBEsol and r²SCAN+rVV10 repeated the key energies, and the traction at r²SCAN's peak, as single points on its structures, strained to their own lattices, but for r²SCAN+rVV10, which is on r²SCAN's. HSE06 repeated the relaxed work on the unstrained structures and 12 k-points, with r²SCAN's change to the finer mesh added. The other functionals had the starting moments of r²SCAN's magnetic states, and tried no others. Bader's charges are from critic2. Neighbours are listed out to 3.65 Å, or to 1.22 times the nearest one's distance if that is more, and gaps are those on the k-mesh. There is no spin–orbit coupling, zero-point motion or temperature.", "known_errors": "On the cases calculated so far, the main method missed its check against published measurements, most of them taken from abstracts or at second hand: Griffith's toughness was off by 31% (0.18 MPa√m) at the median of 37 measured planes of brittle crystals, and too low in 25, and the order was right in 92% of the pairs whose measurements differ by over 30%. The plane of lowest toughness was one that is seen to cleave most readily in 36 of 47 crystals. In a sample of planes, a finer k-mesh or a thicker slab moved the work by under 1%, but by 3% where a face reconstructs deeply. Single points in a second code, our DFT code, on the same structures gave most works within 2%, and all within about 4%. With dispersion a slab still attracts its images: twice the vacuum raised such functionals' works by up to 0.013 J/m², which is 3% of a layered crystal's. A harder search of the wider cells was then added wherever a wider form competes, except in metallic elements, but such a plane may have a still lower one. The traction is that of the cut of the lowest rigid work, and on the learned potential another cut's peak is over 10% lower in 4% of planes.", "doubts": ["Some of these results are doubtful; see the notes after them."], "rigid_work_of_separation_J_per_m2": {"r2SCAN": 3.04, "PBEsol": 2.86, "r2SCAN+rVV10": 3.31}, "relaxed_work_of_separation_J_per_m2": {"r2SCAN": 2.09, "PBEsol": 2.11, "r2SCAN+rVV10": 2.45, "HSE06": 2.09}, "relaxed_work_of_separation_in_a_wider_cell_J_per_m2": {"r2SCAN": 0.758, "PBEsol": 0.886, "r2SCAN+rVV10": 1.097, "HSE06": 0.598}, "agreement_on_the_lowest_work": "The methods span 0.499 J/m², or 60% of their mean size.", "peak_traction_GPa": {"r2SCAN": 16.1, "PBEsol": 15.5, "r2SCAN+rVV10": 16.7}, "agreement_on_the_traction": "The methods span 1.2 GPa, or 7% of their mean size.", "opening_at_the_peak_r2SCAN_ang": 0.95, "Griffith_toughness_r2SCAN_MPa_sqrt_m": [0.247, 0.25], "stiffness_along_the_normal_r2SCAN_GPa": 85, "cut": {"bonds_broken_in_the_cell": "3 Pb–S of 2.99 Å", "outermost_atoms": "1 Pb on the upper face and 1 S on the lower", "gap_between_its_atomic_planes_ang": 1.73, "bonds_broken_per_nm2": 19.4, "rigid_work_per_broken_bond_r2SCAN_eV": 0.98}, "perfect_crystal_r2SCAN": {"space_group": "Fm-3m (225)", "conventional_cell_to_which_the_indices_refer": {"a_ang": 5.978}, "gap_eV": 0.71, "atoms": [{"element": "S", "neighbours_ang": "6 Pb at 2.989", "bader_charge_e": -1.06}, {"element": "Pb", "neighbours_ang": "6 S at 2.989", "bader_charge_e": 1.06}]}, "starts_on_the_coarser_mesh_r2SCAN": [{"start": "the rigid cut", "work_J_per_m2": 2.11}, {"start": "the potential's lowest", "work_J_per_m2": 2.11}, {"start": "a trial of moments", "work_J_per_m2": 2.09, "ended": "as the one given"}, {"start": "a trial of moments", "work_J_per_m2": 2.09}, {"start": "a shake of the best", "work_J_per_m2": 2.09}, {"start": "the potential's lowest", "cells": 4, "cut": "another, which is stepped", "work_J_per_m2": 0.76, "ended": "as the one given"}, {"start": "the potential's lowest", "cells": 4, "cut": "another, which is stepped", "work_J_per_m2": 0.77}, {"start": "the potential's lowest", "cells": 4, "work_J_per_m2": 1.86}, {"start": "a trial of moments", "cells": 4, "work_J_per_m2": 1.84}, {"start": "a shake of the best", "cells": 4, "cut": "another, which is stepped", "work_J_per_m2": 0.76}], "relaxed_slab_r2SCAN": {"slab_gap_eV": 0.0, "work_function_eV": {"upper_face": 2.97, "lower_face": 6.47}, "moment_muB_per_cell": 0.48, "outermost_atoms_of_the_upper_face": [{"element": "Pb", "depth_ang": 0.0, "moved_outwards_ang": 0.29, "moved_sideways_ang": 0.0, "neighbours_ang": "3 S at 2.785", "bader_charge_e": 0.7, "moment_muB": 0.0}, {"element": "S", "depth_ang": 1.34, "moved_outwards_ang": 0.68, "moved_sideways_ang": 0.0, "neighbours_ang": "3 Pb at 2.785, 3 Pb at 3.323", "bader_charge_e": -0.98, "moment_muB": 0.0}], "outermost_atoms_of_the_lower_face": [{"element": "S", "depth_ang": 0.0, "moved_outwards_ang": 0.17, "moved_sideways_ang": 0.0, "neighbours_ang": "3 Pb at 2.754", "bader_charge_e": -0.75, "moment_muB": 0.13}, {"element": "Pb", "depth_ang": 1.28, "moved_outwards_ang": 0.62, "moved_sideways_ang": 0.0, "neighbours_ang": "3 S at 2.754, 3 S at 3.328", "bader_charge_e": 1.04, "moment_muB": 0.05}], "structure": {"cell_ang": [[4.227, 0.0, 0.0], [2.113, 3.661, 0.0], [0.0, 0.0, 28.0]], "atoms_ang": ["S -2.113 -1.220 6.098", "Pb 2.113 1.220 7.375", "S 0.000 0.000 9.637", "Pb 4.227 2.440 11.042", "S 2.113 1.220 13.152", "Pb 6.340 3.661 14.878", "S 4.227 2.440 17.085", "Pb 8.454 4.881 18.491", "S 6.340 3.661 20.747", "Pb 10.567 6.101 22.088"]}}, "slab_in_the_wider_cell_r2SCAN": {"cell": "8.45 × 8.45 Å at 60°", "sort": "a stepped cut, which shares the atoms otherwise between the sides", "slab_gap_eV": 1.07, "ionisation_energy_of_the_highest_filled_level_which_may_be_a_surface_state_eV": {"upper_face": 4.51, "lower_face": 4.97}, "outermost_atoms_of_the_upper_face": [{"element": "Pb", "depth_ang": 0.0, "neighbours_ang": "3 S at 2.701", "bader_charge_e": 0.94}, {"element": "S", "depth_ang": 1.46, "neighbours_ang": "1 Pb at 2.703, 2 Pb at 2.793, 1 Pb at 3.063", "bader_charge_e": -1.0}], "outermost_atoms_of_the_lower_face": [{"element": "S", "depth_ang": 0.0, "neighbours_ang": "3 Pb at 2.705", "bader_charge_e": -0.97}, {"element": "Pb", "depth_ang": 1.54, "neighbours_ang": "1 S at 2.705, 2 S at 2.749, 1 S at 3.283", "bader_charge_e": 0.97}, {"element": "Pb", "depth_ang": 1.55, "neighbours_ang": "1 S at 2.705, 2 S at 2.750, 1 S at 3.275", "bader_charge_e": 0.97}], "structure": {"cell_ang": [[8.454, 0.0, 0.0], [4.227, 7.321, 0.0], [0.0, 0.0, 31.5]], "atoms_ang": ["S -2.107 -1.216 6.479", "S 2.117 3.798 9.582", "S 4.347 -0.065 9.582", "S 6.341 3.662 9.939", "Pb 4.270 2.466 11.424", "Pb 4.040 4.993 8.026", "Pb 6.343 1.003 8.026", "Pb 8.649 4.994 8.022", "S -0.115 -0.066 9.593", "S 4.273 4.856 13.110", "S 6.341 1.274 13.110", "S 8.408 4.855 13.126", "Pb 6.340 3.661 14.878", "Pb 6.338 6.054 11.429", "Pb 8.411 2.463 11.429", "Pb 10.569 6.102 11.393", "S 2.112 1.220 13.268", "S 6.340 6.101 16.604", "S 8.453 2.441 16.604", "S 10.567 6.101 16.604", "Pb 8.473 4.892 18.333", "Pb 8.453 7.321 14.878", "Pb 10.567 3.661 14.878", "Pb 12.680 7.321 14.878", "S 4.227 2.441 16.604", "S 8.455 7.424 19.996", "S 10.656 3.611 19.996", "S 12.678 7.320 20.256", "Pb 10.637 6.142 21.844", "Pb 10.520 8.567 18.334", "Pb 12.679 4.828 18.334", "Pb 14.844 8.571 18.328", "S 6.245 3.606 19.999", "S 10.711 8.457 23.405", "S 12.680 5.049 23.405", "S 14.641 8.454 23.408", "Pb 12.678 7.320 24.870", "Pb 12.680 9.676 21.843", "Pb 14.719 6.144 21.843", "Pb 16.918 9.768 21.788"]}}, "notes_on_the_results": {"doubts": ["From either of two starts, a single point for PBEsol's value kept under half the moments of the state that it repeats, so it may be another magnetic state's.", "The narrow slab's relaxation reaches its held middle, whose bonds changed by up to 10.1% and whose forces reach 1.4 eV/Å. So a thicker slab may give a lower work.", "The narrow slab relaxed without the dipole correction, though its faces' levels differ by 3.5 eV. With it its ions would move a little, and those levels with them.", "The cut's two faces differ, and charge or a field can pass between them through so thin a slab. The work may then depend on its thickness. The rigid cut has no gap, as is usual for a polar cut, whose work may be much lower with a stepped cut in a larger cell than was searched.", "HSE06 ended with another total moment than r²SCAN's, so its value may be another state's."]}, "run_times": ["r²SCAN relaxation of the crystal, in VASP (2 atoms): 210 s on 16 vCPUs (AMD EPYC).", "a search of cuts and their faces on the learned potential PET-MAD (10 atoms): 145 s on 16 vCPUs (AMD EPYC).", "r²SCAN relaxation of a slab, in VASP, 4 runs (10 atoms): 548 to 1,071 s each on 16 vCPUs (AMD EPYC, Intel Xeon).", "r²SCAN trial of moments, in VASP (10 atoms): 641 s on 16 vCPUs (AMD EPYC).", "r²SCAN relaxation of a slab, from a shake, in VASP (10 atoms): 1,544 s on 16 vCPUs (AMD EPYC).", "r²SCAN single point of the closed cell, in VASP, 2 runs (10 atoms): 96 to 145 s each on 16 vCPUs (AMD EPYC, Intel Xeon).", "r²SCAN single point of a slab, in VASP, 3 runs (10 atoms): 165 to 702 s each on 16 vCPUs (AMD EPYC, Intel Xeon).", "r²SCAN single point of a partly opened cut, in VASP, 11 runs (10 atoms): 143 to 608 s each on 16 vCPUs (AMD EPYC, Intel Xeon).", "PBEsol relaxation of the crystal, in VASP (2 atoms): 71 s on 16 vCPUs (AMD EPYC).", "PBEsol single point of the closed cell, in VASP (10 atoms): 50 s on 16 vCPUs (AMD EPYC).", "PBEsol single point of a slab, in VASP, 4 runs (10 atoms): 304 to 414 s each on 16 vCPUs (AMD EPYC).", "PBEsol single point of a partly opened cut, in VASP (10 atoms): 85 s on 16 vCPUs (AMD EPYC).", "r²SCAN+rVV10 single point of the closed cell, in VASP (10 atoms): 186 s on 16 vCPUs (AMD EPYC).", "r²SCAN+rVV10 single point of a slab, in VASP, 3 runs (10 atoms): 691 to 1,182 s each on 16 vCPUs (AMD EPYC).", "r²SCAN+rVV10 single point of a partly opened cut, in VASP (10 atoms): 315 s on 16 vCPUs (AMD EPYC).", "HSE06 single point of the closed cell, in VASP (10 atoms): 193 s on 32 vCPUs (Intel Xeon).", "HSE06 single point of a slab, in VASP, 3 runs (10 to 40 atoms): 1,735 to 12,416 s each on 32 vCPUs (AMD EPYC, Intel Xeon).", "a search of faces in a wider cell on the learned potential PET-MAD, 4 runs (20 to 40 atoms): 502 to 4,005 s each on 16 vCPUs (AMD EPYC).", "r²SCAN relaxation of a slab, in VASP, 5 runs (40 atoms): 1,927 to 11,303 s each on 32 vCPUs (AMD EPYC).", "r²SCAN trial of moments, in VASP (40 atoms): 6,544 s on 32 vCPUs (AMD EPYC).", "r²SCAN relaxation of a slab, from a shake, in VASP (40 atoms): 4,557 s on 32 vCPUs (AMD EPYC).", "r²SCAN single point of a slab, in VASP, 4 runs (40 atoms): 1,070 to 7,163 s each on 32 vCPUs (AMD EPYC, Intel Xeon).", "PBEsol single point of a slab, in VASP, 3 runs (40 atoms): 1,647 to 4,241 s each on 32 vCPUs (AMD EPYC, Intel Xeon).", "r²SCAN+rVV10 single point of a slab, in VASP, 2 runs (40 atoms): 4,296 to 7,815 s each on 32 vCPUs (AMD EPYC).", "r²SCAN phonons and stiffness of the unstrained crystal, in VASP (32 atoms): 4,470 s on 32 vCPUs (AMD EPYC)."]}